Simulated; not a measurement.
{"film": "amorphous InGaZnO₄ of low density (4.75 g/cm³)", "defect": "an oxygen vacancy", "series": "Oxygen vacancies in amorphous InGaZnO₄ of low density (4.75 g/cm³), from site to site", "method": "Plane-wave PAW DFT in our DFT code, at the one k-point (¼, ¼, ¼) and at the film's own fixed lattice. r²SCAN found the structures, with the middle of a smooth cutoff at 330 eV in the searches and then at 540 eV. HSE06, DD-PBE0 and HISS are single points at those structures, at 510 eV. DD-PBE0 has 1/ε∞ = 0.337 of exact exchange, by the film's calculated ε∞, and HISS is a double range-separated hybrid. An even number of electrons was relaxed without spin, and then tested for a lower magnetic state in r²SCAN, but in the hybrids only at saddles with a narrow gap. \"HSE06, relaxed\" is no single point, but has each structure converged again in HSE06. At each charge DFT relaxed starting structures about the site, and for a full shell that stayed there a learned potential proposed more. The lowest form at the site was taken, which needn't be the lowest in the cell. Where hops were searched, it then settled, step by step, into any lower minimum that it reaches with its electrons kept, either over less than 0.2 eV or, if that minimum is no hop away, by a way no higher than its lowest hop. Values are for the settled form unless they say otherwise. A vacancy lies at that O site of the perfect film which is left over when all O are matched to those by the least movement, so it can move while trapped electrons stay on some of the same metals. An ionised one often settles at another site, and its main level then includes that move. Annealing, which wasn't done, would let an ionised one find lower sites and the glass close up further about it, and so raise its levels. A hop moves an O or H by over 1.5 Å to another site, or changes what an H is bonded to. It keeps any trapped electrons at every minimum and saddle on its way, and in r²SCAN has a barrier back of at least 0.15 eV. Its barrier is r²SCAN's highest saddle over the start, with no zero-point energy or correction for images. Where it has several, those within 0.1 eV of that one were tested too, and some lower ones, as where its prefactor is large. Its rate adds the waiting time over any of them that lengthens the wait by a quarter or more in some method. An untested one may still be the slowest. A rate is along that one way, and counts no time in any minimum but the start. A hop's end may fall further. A single hop may be undone, so these aren't the activation energies of diffusion. Climbing-image nudged elastic bands (NEBs) ran towards the likeliest neighbouring minima. A saddle was sought at each hump, and any that converged was relaxed down both sides, until saddles, or NEBs with no hump, joined the two ends, or a few rounds had run. The lowest hops found are given, with each sort of end in turn. Rates are from harmonic transition-state theory with quantum modes and no thermal expansion, times Skodje and Truhlar's tunnelling factor for a parabolic barrier. A prefactor is one saddle's rate divided by exp(−barrier/kT), so it includes the zero-point energy, which the barrier leaves out. Every method's rate has r²SCAN's prefactor, in which any other mode within 15 cm⁻¹ of zero counts as 15. The modes are the whole cell's, at the lower cutoff. Structures and charges are r²SCAN's. In, Ga and Zn count as bonded to O within 2.65, 2.35 and 2.5 Å, and to H within 2.45, 2.2 and 2.25. A bond to O is broken or made if it passes that by 0.15 Å on both sides. Coordinates are in Å from the O, the vacant site, the H or the middle of two H.", "film's_making": "The film is modelled by 8 cubic, periodic and stoichiometric cells of 168 atoms, with no surface and no hydrogen of their own. A learned potential cooled each from a melt, at 10 K/ps from 1,900 to 700 K, in a swollen box that it then released, which left it less dense, with wider voids. r²SCAN relaxed the cells to zero pressure, though a cube keeps a shear stress of about 1 GPa, and aged them: it put a vacancy (neutral, and +2) or a proton at each O, or a hydride beside each metal atom, relaxed, undid that and relaxed again, and kept any form that was over 0.04 eV lower with no O–O or metal–metal bond. A wider search can still find lower ones. A sputtered or ALD film isn't made so, and its structure may differ.", "known_errors": "At 34 sites r²SCAN's search was repeated with twice the effort and another seed. Of their 50 lowest barriers, 37 stayed within 0.05 eV. The rest moved by a median of 24%, and three several-fold, mostly as the defect began in another form. At the full cutoff and with opposite finite differences, 12 hops' r²SCAN prefactors moved by 0.08 of a decade (root mean square; 20%), but the harmonic approximation itself wasn't tested. Converged again in cells eight times as large, in r²SCAN at the lower cutoff, 61 barriers moved by 0.10 eV (root mean square; 12% of their mean), and most where the defect rearranges the film widely. Nine more had saddles whose filled level lay over r²SCAN's conduction edge or within 0.3 eV of it, and at least four of those ionised. Even with their electrons kept at the defect, the nine fell by 25% on average (17% in HSE06 at those structures), and two by over 75%. At the same structures, 31 r²SCAN barriers differed in VASP by 0.05 eV (root mean square; 6%). Against the RPA at the same structures, 36 barriers of defects with H were on average 12% lower in r²SCAN, and 7 to 8% in HSE06 and DD-PBE0, while HISS's scattered by 12%. For 24 of bare vacancies, the root mean square difference was 5% in HSE06 and DD-PBE0, 10% in r²SCAN and 14% in HISS. ", "lab_check": "We found no measured barrier or rate that is known to be this defect's, so these values are unchecked. Models of films' anneals and transistors' drift that were built on like calculations have missed their tests against measurements.", "cell": {"atoms": "In24 Ga24 Zn24 O96", "side_Å": 13.84, "film's_density_g/cm³": 4.75}, "site": "cell 6, site 152 (InGa), an O that was chosen at random, apart from its cell's others, but its defect then led to a lower form of the cell, in which it needn't be a typical one", "charges": [{"charge": "+2", "start": {"vacant_O_site_in_the_perfect_film": {"its_metals_(and_how_many_O_each_has)": "Ga at 1.78 Å (4 O), In at 2.01 Å (5 O)", "Bader_charge_e": -1.27, "electron's_potential_energy_over_the_mean_at_O_eV": 0.38}}, "search": "8 relaxations at neighbouring places, 32 NEBs and 27 saddles", "hops": [{"hop": "the vacancy moves", "saddles_on_the_way": 2, "at_the_highest": "a rearrangement on the way", "film's_change": {"furthest_move": "O by 2.05 Å", "move_over_0.5_Å": "6 O, 3 Zn, 3 In and 2 Ga", "bonds_broken": "1 In–O and 3 Zn–O", "bonds_made": "2 In–O, 2 Ga–O and 4 Zn–O"}, "saddle": {"its_unstable_mode_moves_most": "O", "moving_O's_metals": "In at 2.17 Å (5 O), In at 2.26 Å (5 O), Zn at 2.36 Å (4 O)", "atoms_within_3.5_Å_of_the_moving_O_xyz": "O 0.00 0.00 0.00; In -1.31 -1.68 -0.41; In 1.83 -1.31 -0.29; Zn 0.13 -0.12 2.35; Ga -0.73 1.47 -1.93; O 0.39 -2.81 0.07; O 0.65 1.18 -3.01; O 1.54 -1.59 -2.54; O -1.74 0.01 2.99", "imaginary_wavenumber_cm⁻¹": 149}, "end": {"metals_about_the_emptied_site": "InZn2"}, "end_over_the_start_eV": {"r²SCAN": -0.11, "HSE06": 0.13, "DD-PBE0": 0.24, "HISS": 0.38, "HSE06, relaxed": 0.14}, "barrier_eV": {"r²SCAN": 0.94, "HSE06": 1.13, "DD-PBE0": 1.26, "HISS": 1.36, "HSE06, relaxed": 1.13}, "barrier's_range_across_methods": {"eV": 0.42, "percent_of_their_mean": 36}, "zero-point_change_eV": -0.04, "rates": {"100 °C": {"prefactor_THz": 12.0, "log10_of_the_rate_per_second": {"r²SCAN": 0.4, "HSE06": -2.1, "DD-PBE0": -4.0, "HISS": -5.3, "HSE06, relaxed": -2.1}, "range_in_decades": 5.7}, "250 °C": {"prefactor_THz": 9.9, "log10_of_the_rate_per_second": {"r²SCAN": 3.9, "HSE06": 2.1, "DD-PBE0": 0.8, "HISS": -0.1, "HSE06, relaxed": 2.1}, "range_in_decades": 4.0}, "400 °C": {"prefactor_THz": 9.1, "log10_of_the_rate_per_second": {"r²SCAN": 5.9, "HSE06": 4.5, "DD-PBE0": 3.5, "HISS": 2.8, "HSE06, relaxed": 4.5}, "range_in_decades": 3.1}}}, {"hop": "the vacancy moves", "saddles_on_the_way": 3, "at_the_highest": "a rearrangement on the way", "film's_change": {"furthest_move": "O by 2.92 Å", "move_over_0.5_Å": "16 O, 2 Zn, 3 In and 3 Ga", "bonds_broken": "6 In–O, 3 Ga–O and 2 Zn–O", "bonds_made": "4 In–O, 4 Ga–O and 2 Zn–O"}, "saddle": {"its_unstable_mode_moves_most": "O", "moving_O's_metals": "Ga at 2.01 Å (5 O), Zn at 2.07 Å (4 O), Ga at 2.34 Å (4 O), In at 2.41 Å (5 O)", "atoms_within_3.5_Å_of_the_moving_O_xyz": "O 0.00 0.00 0.00; Ga 0.25 0.80 -1.82; Zn -0.91 -1.65 -0.86; Ga -1.62 1.68 0.20; In 2.20 -0.96 0.17; O 2.21 0.35 -1.49; O -1.02 -0.46 -2.46; O -0.75 2.26 -1.33; O -2.36 -1.69 0.36; O 2.58 -0.63 2.19; O -0.40 -2.18 2.65", "imaginary_wavenumber_cm⁻¹": 136}, "end": {"metals_about_the_emptied_site": "In2Ga"}, "end_over_the_start_eV": {"r²SCAN": -1.34, "HSE06": -1.58, "DD-PBE0": -1.62, "HISS": -1.74, "HSE06, relaxed": -1.6}, "barrier_eV": {"r²SCAN": 1.13, "HSE06": 1.18, "DD-PBE0": 1.29, "HISS": 1.34, "HSE06, relaxed": 1.19}, "barrier's_range_across_methods": {"eV": 0.21, "percent_of_their_mean": 17}, "zero-point_change_eV": -0.04, "other_saddles_that_slow_it": [{"over_r²SCAN's_highest_eV": {"r²SCAN": -0.03, "HSE06": -0.03, "DD-PBE0": -0.02, "HISS": 0.0}, "imaginary_wavenumber_cm⁻¹": 130, "zero-point_change_eV": -0.04, "prefactor_THz": {"100 °C": 21.0, "250 °C": 18.0, "400 °C": 17.0}}], "rates": {"100 °C": {"prefactor_THz": 43.0, "log10_of_the_rate_per_second": {"r²SCAN": -1.9, "HSE06": -2.6, "DD-PBE0": -4.1, "HISS": -4.9, "HSE06, relaxed": -2.7}, "range_in_decades": 3.0}, "250 °C": {"prefactor_THz": 37.0, "log10_of_the_rate_per_second": {"r²SCAN": 2.4, "HSE06": 1.8, "DD-PBE0": 0.8, "HISS": 0.2, "HSE06, relaxed": 1.8}, "range_in_decades": 2.2}, "400 °C": {"prefactor_THz": 35.0, "log10_of_the_rate_per_second": {"r²SCAN": 4.7, "HSE06": 4.3, "DD-PBE0": 3.5, "HISS": 3.0, "HSE06, relaxed": 4.3}, "range_in_decades": 1.7}}, "notes": ["Its rates count the other saddle given too, while the barrier and the prefactor beside them are those of r²SCAN's highest alone. A height over it is from single points at both saddles, as the search left them, with spin tested only at a narrow gap. Relaxed HSE06 takes HSE06's."]}, {"hop": "the vacancy moves", "saddles_on_the_way": 2, "at_the_highest": "a rearrangement on the way", "film's_change": {"furthest_move": "O by 2.65 Å", "move_over_0.5_Å": "7 O, 1 Zn, 2 Ga and 1 In", "bonds_broken": "3 In–O, 1 Ga–O and 3 Zn–O", "bonds_made": "2 In–O, 2 Ga–O and 1 Zn–O"}, "saddle": {"its_unstable_mode_moves_most": "O", "moving_O's_metals": "Ga at 2.01 Å (5 O), Zn at 2.07 Å (4 O), Ga at 2.34 Å (4 O), In at 2.41 Å (5 O)", "atoms_within_3.5_Å_of_the_moving_O_xyz": "O 0.00 0.00 0.00; Ga 0.25 0.80 -1.82; Zn -0.91 -1.65 -0.86; Ga -1.61 1.68 0.20; In 2.20 -0.96 0.17; O 2.21 0.35 -1.49; O -1.02 -0.46 -2.46; O -0.75 2.25 -1.33; O -2.36 -1.69 0.36; O 2.58 -0.64 2.19; O -0.40 -2.18 2.65", "imaginary_wavenumber_cm⁻¹": 136}, "end": {"metals_about_the_emptied_site": "InGaZn"}, "end_over_the_start_eV": {"r²SCAN": -0.49, "HSE06": -0.51, "DD-PBE0": -0.46, "HISS": -0.53, "HSE06, relaxed": -0.52}, "barrier_eV": {"r²SCAN": 1.13, "HSE06": 1.18, "DD-PBE0": 1.29, "HISS": 1.34, "HSE06, relaxed": 1.19}, "barrier's_range_across_methods": {"eV": 0.21, "percent_of_their_mean": 17}, "zero-point_change_eV": -0.04, "rates": {"100 °C": {"prefactor_THz": 44.0, "log10_of_the_rate_per_second": {"r²SCAN": -1.6, "HSE06": -2.3, "DD-PBE0": -3.8, "HISS": -4.4, "HSE06, relaxed": -2.4}, "range_in_decades": 2.9}, "250 °C": {"prefactor_THz": 38.0, "log10_of_the_rate_per_second": {"r²SCAN": 2.7, "HSE06": 2.2, "DD-PBE0": 1.2, "HISS": 0.7, "HSE06, relaxed": 2.1}, "range_in_decades": 2.0}, "400 °C": {"prefactor_THz": 36.0, "log10_of_the_rate_per_second": {"r²SCAN": 5.1, "HSE06": 4.7, "DD-PBE0": 3.9, "HISS": 3.5, "HSE06, relaxed": 4.6}, "range_in_decades": 1.6}}}]}, {"charge": "0", "start": {"vacant_O_site_in_the_perfect_film": {"its_metals_(and_how_many_O_each_has)": "Ga at 1.78 Å (4 O), In at 2.01 Å (5 O)", "Bader_charge_e": -1.27, "electron's_potential_energy_over_the_mean_at_O_eV": 0.38}, "trapped_electrons": {"in_a_bond_whose_level_is_mixed_with_r²SCAN's_highest_valence_state,_or_lies_under_it": "In with 3 O (and gains 0.59 e), Ga with 3 O (and gains 0.60 e)", "closest_of_those_metals": "In–Ga at 2.77 Å, against 3.40 in the perfect film"}}, "search": "9 relaxations at neighbouring places, 17 NEBs and 18 saddles", "ionising": "It can give electrons to the conduction band. In r²SCAN the lowest such way found has its top 1.90 eV over the start. That is only an upper bound, and has no rate, since the band lies well over its true edge at this k-point.", "hops": [{"hop": "the vacancy moves", "saddles_on_the_way": 2, "film's_change": {"furthest_move": "O by 3.22 Å", "move_over_0.5_Å": "2 O, 1 Zn and 1 In", "bonds_broken": "1 In–O and 1 Zn–O", "bonds_made": "1 Ga–O"}, "saddle": {"its_unstable_mode_moves_most": "O", "moving_O's_metals": "In at 2.05 Å (4 O), In at 2.12 Å (4 O), Ga at 2.28 Å (4 O)", "atoms_within_3.5_Å_of_the_moving_O_xyz": "O 0.00 0.00 0.00; In 1.67 -0.65 0.99; In -1.92 -0.90 0.14; Ga -1.36 1.39 -1.19; O 1.55 0.65 2.57; O -1.27 -2.48 -1.30; O -0.20 1.77 -2.73; O 1.32 -0.95 -2.85", "imaginary_wavenumber_cm⁻¹": 73}, "end": {"trapped_electrons": {"of_the_highest_filled_level": "In with 3 O has 18% (and gains 0.62 e), In with 3 O has 16% (and gains 0.52 e)", "closest_of_those_metals": "In–In at 2.74 Å, against 3.38 in the perfect film"}, "metals_about_the_emptied_site": "In2GaZn"}, "end_over_the_start_eV": {"r²SCAN": 0.28, "HSE06": 0.14, "DD-PBE0": 0.09, "HISS": 0.02, "HSE06, relaxed": 0.15}, "barrier_eV": {"r²SCAN": 1.71, "HSE06": 1.75, "DD-PBE0": 1.9, "HISS": 1.99, "HSE06, relaxed": 1.76}, "barrier's_range_across_methods": {"eV": 0.28, "percent_of_their_mean": 16}, "zero-point_change_eV": -0.03, "rates": {"100 °C": {"prefactor_THz": 39.0, "log10_of_the_rate_per_second": {"r²SCAN": -9.5, "HSE06": -10.1, "DD-PBE0": -12.1, "HISS": -13.3, "HSE06, relaxed": -10.2}, "range_in_decades": 3.8}, "250 °C": {"prefactor_THz": 37.0, "log10_of_the_rate_per_second": {"r²SCAN": -2.9, "HSE06": -3.3, "DD-PBE0": -4.7, "HISS": -5.6, "HSE06, relaxed": -3.4}, "range_in_decades": 2.7}, "400 °C": {"prefactor_THz": 36.0, "log10_of_the_rate_per_second": {"r²SCAN": 0.8, "HSE06": 0.4, "DD-PBE0": -0.7, "HISS": -1.3, "HSE06, relaxed": 0.4}, "range_in_decades": 2.1}}}]}], "note_on_the_runs": "A run of rough relaxations has up to four, with the time of all and the steps of the longest.", "run_times": ["rough r²SCAN relaxations of a search, in our DFT code, 5 runs (167 atoms): 167 to 715 s each on 8 vCPUs (AMD EPYC).", "rough r²SCAN bands, with their saddles and descents, in our DFT code, 49 runs (167 atoms): 146 to 2,431 s each on 8 vCPUs (AMD EPYC, Intel Xeon).", "r²SCAN saddle search and single point, in our DFT code, 5 runs (167 atoms): 268 to 528 s each on 8 vCPUs (AMD EPYC).", "single points in HSE06, DD-PBE0, HISS, with the search for lower states, in our DFT code, 8 runs (167 atoms): 41 to 121 s each on one H200.", "HSE06 saddle search and single point, in our DFT code, 3 runs (167 atoms): 35 to 41 s each on one H200.", "r²SCAN relaxation and single point, in our DFT code, 4 runs (167 atoms): 237 to 350 s each on 8 vCPUs (AMD EPYC).", "HSE06 relaxation and single point, in our DFT code, 4 runs (167 atoms): 23 to 31 s each on one H200.", "the whole cell's rough r²SCAN force constants, by finite differences, in our DFT code, 6 runs (167 atoms): 190 to 247 s each on one H200.", "HSE06 saddle search and single point, in our DFT code (167 atoms): 36 s on one H100.", "the whole cell's rough r²SCAN force constants, by finite differences, in our DFT code, 2 runs (167 atoms): 225 to 256 s each on one H100.", "single points in r²SCAN, HSE06, DD-PBE0, HISS, with the search for lower states, in our DFT code, 4 runs (167 atoms): 47 to 54 s each on one H100."]}